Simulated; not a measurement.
{"series": "Adsorption of the compounds SiX4 on β-Si₃N₄(0001) with 6.0 NH₂ and 6.0 NH per nm²", "what_changes": "the ligands", "about": "These values are gathered from the members' own records, and the series may have further members that aren't given here. A pair of members is compared in the methods that have both. The methods disagree on it if two put it in opposite orders, each by more than any stated margin, and it's otherwise too close to tell if one is within that margin. Signs are counted likewise. A percentage is null where the mean size is within the margin. Agreement between methods doesn't show that they're right.", "quantities": [{"quantity": "adsorption energy, in eV", "methods_and_checks": ["Plane-wave PAW DFT, with one adsorbate in a periodic slab's cell. A learned potential proposed the poses, r²SCAN+rVV10 relaxed the best, and the other functionals took its lowest structure, which they relaxed again on metals and left as it was elsewhere, so another form may be lower in them. Each value is for the lowest structure found in which the adsorbate stays whole, counted from the clean slab and the free adsorbate, and is negative for binding. A member that reacted in every start, or in effect in its lowest structure, is missing. Reactions weren't searched for and no barrier was calculated, so a member with no remark on a lower product may be only metastable too. Members can also differ in their cell, as each one's coverage shows, and unlike surfaces in their slab's thickness and in how fully they're ended."], "members": [{"member": "SiH4", "note": "0.7 per nm²; no bond to the surface; its class is unchecked against measurements", "r²SCAN+rVV10": -0.23, "rev-vdW-DF2": -0.18, "RPBE-D3": -0.23, "HSE06-D3": -0.29, "ωB97M-V": -0.27}, {"member": "SiF4", "note": "0.7 per nm²; Si bonded to the surface's N at 1.87 Å, hydrogen-bonded; its class is unchecked against measurements", "r²SCAN+rVV10": -0.8, "rev-vdW-DF2": -0.62, "RPBE-D3": -0.6, "HSE06-D3": -0.77, "ωB97M-V": -0.77}, {"member": "SiCl4", "note": "0.7 per nm²; Si bonded to the surface's N at 1.72 Å, hydrogen-bonded, with 1 N–H bond of the slab opened; its class is unchecked against measurements", "r²SCAN+rVV10": -0.6, "rev-vdW-DF2": -0.52, "RPBE-D3": -0.49, "HSE06-D3": -0.82, "ωB97M-V": -0.63}, {"member": "SiBr4", "note": "0.7 per nm²; no bond to the surface; its class is unchecked against measurements", "r²SCAN+rVV10": -0.43, "rev-vdW-DF2": -0.37, "RPBE-D3": -0.46, "HSE06-D3": -0.56, "ωB97M-V": -0.48}, {"member": "SiI4", "note": "0.7 per nm²; hydrogen-bonded; its class is unchecked against measurements", "r²SCAN+rVV10": -0.54, "rev-vdW-DF2": -0.47, "RPBE-D3": -0.58, "HSE06-D3": -0.76, "ωB97M-V": -0.59}, {"member": "SiMe4", "note": "0.7 per nm²; no bond to the surface; its class is unchecked against measurements", "r²SCAN+rVV10": -0.42, "rev-vdW-DF2": -0.36, "RPBE-D3": -0.46, "HSE06-D3": -0.48, "ωB97M-V": -0.45}, {"member": "Si(OEt)4", "note": "0.7 per nm²; hydrogen-bonded; its class is unchecked against measurements", "r²SCAN+rVV10": -0.84, "rev-vdW-DF2": -0.73, "RPBE-D3": -0.86, "HSE06-D3": -0.89, "ωB97M-V": -0.9}], "agreement": {"margin": 0.05, "all methods": {"on_each_member's_sign": {"agree": 7, "disagree": 0}, "on_each_pair's_order": {"agree": 14, "disagree": 1, "too_close_to_tell": 6}}, "rev-vdW-DF2 against r²SCAN+rVV10": {"on_each_member's_sign": {"agree": 7, "disagree": 0}, "on_each_pair's_order": {"agree": 18, "disagree": 0, "too_close_to_tell": 3}, "mean_difference": 0.0871, "mean_absolute_difference_as_percent_of_the_mean_size": 15.8, "mean_absolute_difference_in_changes_between_members_as_percent_of_their_mean_size": 18.5}, "RPBE-D3 against r²SCAN+rVV10": {"on_each_member's_sign": {"agree": 7, "disagree": 0}, "on_each_pair's_order": {"agree": 15, "disagree": 1, "too_close_to_tell": 5}, "mean_difference": 0.0257, "mean_absolute_difference_as_percent_of_the_mean_size": 11.4, "mean_absolute_difference_in_changes_between_members_as_percent_of_their_mean_size": 38.0}, "HSE06-D3 against r²SCAN+rVV10": {"on_each_member's_sign": {"agree": 7, "disagree": 0}, "on_each_pair's_order": {"agree": 17, "disagree": 0, "too_close_to_tell": 4}, "mean_difference": -0.101, "mean_absolute_difference_as_percent_of_the_mean_size": 19.9, "mean_absolute_difference_in_changes_between_members_as_percent_of_their_mean_size": 42.0}, "ωB97M-V against r²SCAN+rVV10": {"on_each_member's_sign": {"agree": 7, "disagree": 0}, "on_each_pair's_order": {"agree": 18, "disagree": 0, "too_close_to_tell": 3}, "mean_difference": -0.0329, "mean_absolute_difference_as_percent_of_the_mean_size": 7.5, "mean_absolute_difference_in_changes_between_members_as_percent_of_their_mean_size": 12.0}}}]}